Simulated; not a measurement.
{"formula": "AuIn5Se8", "space_group": "C2", "property": "band gap", "method": {"name": "HSE06, without phonons or spin–orbit coupling, but for the values that name the coupling", "program": "dft", "known_error": "In our tests on 27 semiconductors to which it gave under 1 eV, HSE06 missed the measured gap by 0.2 eV on average."}, "notes": ["The change that spin–orbit coupling makes to the gap is from HSE06 made self-consistent with it."], "values": {"band_gap_eV": 0.73, "gap_type": "direct", "valence_top_at": "Γ", "conduction_bottom_at": "Γ", "least_direct_gap_eV": 0.73, "band_gap_with_spin_orbit_eV": 0.68, "least_direct_gap_with_spin_orbit_eV": 0.68}, "structure": {"cell": {"a": 8.226, "b": 11.602, "c": 8.246, "beta": 90.37}, "sites": [["Au", "2a", 0, 0, 0], ["In", "2a", 0, 0.479, 0], ["In", "2b", 0, 0.489, 0.5], ["In", "2b", 0, 1.0041, 0.5], ["In", "4c", 0.2374, 0.2408, 0.2398], ["Se", "4c", 0.0162, 0.6253, 0.2478], ["Se", "4c", 0.0344, 0.1327, 0.7508], ["Se", "4c", 0.2428, 0.8553, 0.0261], ["Se", "4c", 0.2442, 0.8569, 0.481]], "relaxed_in": "r²SCAN+rVV10", "starting_structure": "a guess, made by putting other elements into another crystal's structure, and relaxing or resizing it with learned potentials"}, "ground_state": {"method": "r²SCAN+rVV10", "program": "dft", "energy_above_hull_meV_per_atom": 25, "band_gap_eV": 0.26, "band_gap_with_spin_orbit_eV": 0.22, "magnetic_order": "none"}, "notes_on_the_results": {"notes": ["The coupling changes the ground state's gap by at most a third, and on average narrows its direct gaps by under a third of the least one, so the bands are taken not to be inverted by it."]}, "run_times": {"this_property": ["HSE06 single point with band energies, 6 runs (14 atoms): from 23 s (8 k-points, bands at 3 k-points) to 68 s (45 k-points, bands at 5 k-points) on 16 vCPUs (AMD EPYC), summing to 4.3 min.", "HSE06+SOC single point (14 atoms, 3×3×3 k-mesh): 2.5 min on 32 vCPUs (AMD EPYC).", "HSE06+SOC single point with band energies (14 atoms, 3×3×3 k-mesh, bands at 5 k-points): 6.1 min on 32 vCPUs (AMD EPYC).", "Together these used 5.8 vCPU-hours."]}}